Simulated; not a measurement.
{"series": "Adsorption of EtSH on H-ended Si", "what_changes": "the face", "about": "These values are gathered from the members' own records, and the series may have further members that aren't given here. A pair of members is compared in the methods that have both. The methods disagree on it if two put it in opposite orders, each by more than any stated margin, and it's otherwise too close to tell if one is within that margin. Signs are counted likewise. A percentage is null where the mean size is within the margin. Agreement between methods doesn't show that they're right.", "quantities": [{"quantity": "adsorption energy, in eV", "methods_and_checks": ["Plane-wave PAW DFT, with one adsorbate in a periodic slab's cell. A learned potential proposed the poses, r²SCAN+rVV10 relaxed the best, and the other functionals took its lowest structure, which they relaxed again on metals and left as it was elsewhere, so another form may be lower in them. Each value is for the lowest structure found in which the adsorbate stays whole, counted from the clean slab and the free adsorbate, and is negative for binding. A member that reacted in every start, or in effect in its lowest structure, is missing. Reactions weren't searched for and no barrier was calculated, so a member with no remark on a lower product may be only metastable too. Members can also differ in their cell, as each one's coverage shows, and unlike surfaces in their slab's thickness and in how fully they're ended."], "members": [{"member": "Si(100)-(2×1), with one H on each dimer atom", "note": "0.8 per nm²; no bond to the surface; its class is unchecked against measurements", "r²SCAN+rVV10": -0.28, "rev-vdW-DF2": -0.28, "RPBE-D3": -0.27, "HSE06-D3": -0.38, "ωB97M-V": -0.36}, {"member": "Si(110), with one H on each top Si atom", "note": "0.8 per nm²; no bond to the surface; its class is unchecked against measurements", "r²SCAN+rVV10": -0.28, "rev-vdW-DF2": -0.28, "RPBE-D3": -0.29, "HSE06-D3": -0.35, "ωB97M-V": -0.34}, {"member": "Si(111), with one H on each top Si atom", "note": "0.9 per nm²; no bond to the surface; its class is unchecked against measurements", "r²SCAN+rVV10": -0.25, "rev-vdW-DF2": -0.26, "RPBE-D3": -0.27, "HSE06-D3": -0.34, "ωB97M-V": -0.31}], "agreement": {"margin": 0.05, "all methods": {"on_each_member's_sign": {"agree": 3, "disagree": 0}, "on_each_pair's_order": {"agree": 0, "disagree": 0, "too_close_to_tell": 3}}, "rev-vdW-DF2 against r²SCAN+rVV10": {"on_each_member's_sign": {"agree": 3, "disagree": 0}, "on_each_pair's_order": {"agree": 0, "disagree": 0, "too_close_to_tell": 3}, "mean_difference": -0.00333, "mean_absolute_difference_as_percent_of_the_mean_size": 1.2, "mean_absolute_difference_in_changes_between_members_as_percent_of_their_mean_size": null}, "RPBE-D3 against r²SCAN+rVV10": {"on_each_member's_sign": {"agree": 3, "disagree": 0}, "on_each_pair's_order": {"agree": 0, "disagree": 0, "too_close_to_tell": 3}, "mean_difference": -0.00667, "mean_absolute_difference_as_percent_of_the_mean_size": 4.9, "mean_absolute_difference_in_changes_between_members_as_percent_of_their_mean_size": null}, "HSE06-D3 against r²SCAN+rVV10": {"on_each_member's_sign": {"agree": 3, "disagree": 0}, "on_each_pair's_order": {"agree": 0, "disagree": 0, "too_close_to_tell": 3}, "mean_difference": -0.0867, "mean_absolute_difference_as_percent_of_the_mean_size": 32.1, "mean_absolute_difference_in_changes_between_members_as_percent_of_their_mean_size": null}, "ωB97M-V against r²SCAN+rVV10": {"on_each_member's_sign": {"agree": 3, "disagree": 0}, "on_each_pair's_order": {"agree": 0, "disagree": 0, "too_close_to_tell": 3}, "mean_difference": -0.0667, "mean_absolute_difference_as_percent_of_the_mean_size": 24.7, "mean_absolute_difference_in_changes_between_members_as_percent_of_their_mean_size": null}}}]}